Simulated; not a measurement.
{"material": "P-3m1 Bi₄GeTe₇(0001) on P2₁/c As₂S₃(010)", "family": "junctions of semiconductors and insulators", "design": {"substrate": "As2S3", "film": "Bi4GeTe7", "fit": 1}, "method": "Our DFT code. r²SCAN+rVV10 with PAW at 480 eV and a dipole correction, on two stoichiometric slabs that meet at one interface, in vacuum. A metal's slab is about 12 Å thick, and another's about 18 to 22 Å, or less in the densest crystals. The learned potential PET-MAD, with D3, thins the strained film, relaxes each slab's far face, and searches the placings of a few stored endings. It moves a magnetic metal, and some other magnets, only as a whole, and those thin as a usual metal does. For up to three pairs of endings, DFT then relaxes up to 6 Å on each side of the interface, with the rest of the film rigid, and the same atoms of each slab alone. The values are those of the pair with the highest work of separation less the cost of its two cuts, which is the potential's less what the bare slabs gain in DFT. Band edges are the unstrained bulk crystals' in HSE06, plus spin–orbit shifts from r²SCAN in VASP where an element is as heavy as Cu (in a magnet, only with Se, Br, Te or I). They are lined up by the atoms' potentials in each slab's middle, and followed to the interface along any field there. Where a metal's carriers enter r²SCAN's own bands, they are read just behind the relaxed atoms. The crystals were relaxed once beforehand in VASP's r²SCAN+rVV10, and PET-MAD ranked their faces.", "check_against_measurements": {"summary": "The valence offsets were compared with published measurements on 103 pairs, whatever face was measured, and the conduction offsets on 40, many of them derived from measured gaps. They were 0.91 and 0.93 eV off (root mean square). Half of the valence offsets were within 0.38 eV, but 19 missed by over 1 eV, and the worst by 3.9 eV. Sorted afterwards, those with a face that is said to be made neutral by a partly filled plane, or with a warning of a field, did no better than predicting no change, and those with a gap of over 6 eV were about 1.2 eV off. The work and the dipole are unchecked. About a fifth of the library was added after this comparison: most of its magnets, ordered alloys and semimetals, every crystal of over 24 atoms, and those with Pr, Nd or a noble gas.", "properties": {"valence offset": {"bar": "missed, with a mean error in a change of 0.92 eV, against a bar of 0.35 and 1.76 for predicting no change", "least_change_taken_as_resolved": "0.95 eV"}, "conduction offset": {"bar": "missed, with a mean error in a change of 0.70 eV, against a bar of 0.35 and 1.42 for predicting no change", "least_change_taken_as_resolved": "0.95 eV"}}}, "no_result": "The band edges of bulk Bi₄GeTe₇ couldn't be calculated, so no DFT was run on the interface. The electrons did not reach self-consistency.", "run_times": ["r²SCAN+rVV10 potentials and edges of a bulk crystal in our DFT code, 2 runs (12 to 20 atoms): 7 to 8 s each on 16 vCPUs (AMD EPYC).", "HSE06 band edges of a bulk crystal in our DFT code, 2 runs (12 to 20 atoms): 20 to 29 s each on 16 vCPUs (AMD EPYC).", "structure search with the learned potential PET-MAD and D3 (152 atoms): 364 s on 16 vCPUs (AMD EPYC)."]}